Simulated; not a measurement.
{"material": "P6₃/mmc NiAs(10-10) on F-43m InP(110)", "family": "metals on semiconductors and insulators", "design": {"substrate": "InP", "film": "NiAs", "fit": 1}, "method": "One abrupt interface between two stoichiometric slabs in vacuum, at 0 K, with the film strained to the substrate. Indices are on the axes of each space group's standard setting. Each crystal was relaxed beforehand in r²SCAN+rVV10 in VASP. The learned potential PET-MAD ranked its faces and endings, and with D3 chose the arrangement, and but for magnetic metals and some other magnets set the film's thinning and inner displacements and each slab's far face, which DFT holds as they are. r²SCAN+rVV10 in our DFT code (PAW, 480 eV, dipole correction) relaxed up to 6 Å on each side of the interface, and the same atoms of each slab alone, for up to three pairs of endings. The values are those of the pair with the highest work of separation less the cost of its two cuts, which is the potential's less what the bare slabs gain in DFT. Band edges are those of the unstrained bulk crystals in HSE06, plus any spin–orbit shift from r²SCAN in VASP, lined up by the atoms' potentials in each slab's middle, and followed to the interface along any field there.", "check_against_measurements": {"summary": "The barriers were compared with published measurements on 249 pairs, whatever face was measured and with a pair's two barriers related by its measured gap, and were 0.45 eV off for electrons and 0.53 for holes (root mean square), with the largest misses on wide gaps. Their differences between two substrates under one metal beat predicting none, though for electrons only narrowly without the gaps of over 5 eV, but those between two metals on one substrate didn't: they were 0.44 eV off against 0.38, though 70% of those measured at 0.2 eV or more had the right sign. The works were compared with those of 62 pairs, mostly from liquid drops on ceramics or glass and then raised by 28% (the median by which the solid metals' calculated surface energies exceed their liquids' measured surface tensions), and were 0.76 J/m² too high on average, most of all on nitrides, SiC and diamond, and their differences were worse than predicting none (1.04 against 0.54 J/m²). The dipole is unchecked. Where two metals' barriers were calculated to differ by 0.65 eV or more, the measured difference was typically a third of that, so a ranking of metals is the calculation's, and may not hold in real contacts. The 25 electron barriers that were calculated at 0.6 eV or less, with 1.5 eV or more for holes, were 0.5 eV too low on average. About a fifth of the library was added after this comparison: most of its magnets, ordered alloys and semimetals, every crystal of over 24 atoms, and those with Pr, Nd or a noble gas. Eleven electron barriers with those metals, seven of them Cr's, were then 0.77 eV off, or 0.43 without Cr on BN, which was 2.2 eV too low. Three more were stopped unfinished.", "properties": {"electron barrier": {"bar": "missed, with an error in a change of substrate of 0.63 eV, against a bar of 0.40 and 1.31 for predicting no change", "least_change_taken_as_resolved": "0.65 eV"}, "hole barrier": {"bar": "missed, with an error in a change of substrate of 0.80 eV, against a bar of 0.40 and 1.71 for predicting no change", "least_change_taken_as_resolved": "0.8 eV"}}, "failed": {"a barrier's change between two metals on one substrate": "an error of 0.44 eV, against a bar of 0.40 and 0.38 for predicting no change", "work of separation": "an error in a change of 1.04 J/m², against a bar of 0.45 and 0.54 for predicting no change"}}, "known_limit": "Against measurements of liquid metals on crystals with a gap, this method's works of separation did worse than predicting no change. They are those of ideal, clean faces, and can be many times the measured ones, above all on diamond, SiC and nitrides. Our DFT code often warns that a k-mesh, which is shifted off Γ, lacks the crystal's symmetry. For 107 bulk crystals with that warning, the HSE06 gaps were within 0.1 eV of VASP's. Its effect on the slabs is untested.", "warnings": ["Nothing tests how far the two crystals would react in time, or whether this interface could be grown. Other faces, endings or oxygen contents can give very different values."], "substrate": {"formula": "InP", "space_group": "F-43m", "lattice_lengths_A": [5.886, 5.886, 5.886], "face": "(110)", "cells_in_the_ending": 1, "outer_planes_before_relaxing": "InP, InP at 2.1 Å", "on_the_relaxed_bare_face": "each element's outermost atom lies at a depth of 0.0 Å for P and 0.7 Å for In", "hse06_gap_eV": 1.38, "r2scan_rvv10_gap_without_spin_orbit_coupling_eV": 1.06, "spin_orbit_coupling_included": true, "bare_ionisation_energy_eV": 5.61, "bare_electron_affinity_eV": 4.23}, "film": {"formula": "NiAs", "space_group": "P6_3/mmc", "lattice_lengths_A": [3.593, 3.593, 4.999], "face": "(10-10)", "cells_in_the_ending": 1, "outer_planes_before_relaxing": "As, Ni₂ at 1.0 Å, As at 2.1 Å", "on_the_relaxed_bare_face": "each element's outermost atom lies at a depth of 0.0 Å for As and 1.1 Å for Ni", "note": "The lattice lengths are the unstrained crystal's, and the bare levels the strained film's.", "bare_work_function_eV": 5.1}, "fit": "4 cells of NiAs(10-10) on 3 of InP(110), with [1-210] along [1-1-2], in 73.5 Å² and 130 atoms; the film is strained by +2.0% and +0.3% in the plane and −1.0% along its normal", "values": {"electron_barrier_eV": 0.39, "hole_barrier_eV": 0.99, "work_of_separation_J_per_m2": 0.97, "shortest_distance_across_A": 2.32, "interface_dipole_eV": 0.48}, "standard_errors": {}, "definitions": {"electron_barrier_eV": "The substrate's conduction edge less the Fermi level.", "hole_barrier_eV": "The Fermi level less the substrate's valence edge.", "work_of_separation_J_per_m2": "The energy to part the interface into two relaxed slabs, with the film still strained.", "shortest_distance_across_A": "The shortest distance between an atom of the substrate and one of the film.", "interface_dipole_eV": "How far joining raises the film's levels against the substrate's, from where a common vacuum level puts them."}, "search": ["the learned potential PET-MAD, with D3's dispersion, relaxed 32 placings, and has a work of separation of 1.06 J/m² for this one", "InP ends, before relaxing and in one cell of its face, in InP, InP at 2.1 Å", "NiAs ends, before relaxing and in one cell of its face, in As, Ni₂ at 1.0 Å, As at 2.1 Å"], "other_endings": [], "bonding": "shortest distance across 2.32 Å (As–P, the film's atom first); contacts within 1.17 times their covalent radii and 0.7 Å of both atoms' shortest: As–P 2.7 per nm² at 2.32–2.34 Å, Ni–P 2.7 per nm² at 2.45–2.47 Å, As–In 2.7 per nm² at 2.61–2.65 Å, Ni–In 2.7 per nm² at 2.69–2.80 Å", "structure": {"cell_A": [[4.162, 5.886, 0.0], [-8.324, 5.886, 0.0], [0.0, 0.0, 48.0]], "symbols": "In P In P In P In P In P In P In P In P In P In P In P In P In P In P In P In P In P In P In P In P In P In P In P In P In P In P In P In P In P In P In P In P In P As Ni Ni As As Ni Ni As As Ni Ni As As Ni Ni As As Ni Ni As As Ni Ni As As Ni Ni As As Ni Ni As As Ni Ni As As Ni Ni As As Ni Ni As As Ni Ni As As Ni Ni As As Ni Ni As As Ni Ni As As Ni Ni As", "substrate_atoms": 66, "positions_from_the_learned_potential_A": [[-4.16, 5.47, 7.74], [-2.08, 10.12, 7.08], [-2.08, 8.82, 9.3], [-4.16, 7.35, 9.4], [-4.16, 5.87, 11.49], [-2.08, 10.27, 11.43], [-2.08, 8.83, 13.54], [-4.16, 7.36, 13.54], [-4.16, 5.89, 15.62], [-2.08, 10.3, 15.62], [-2.08, 8.83, 17.7], [-4.16, 7.36, 17.7], [-4.16, 5.89, 19.78], [-2.08, 10.3, 19.78], [-2.08, 8.83, 21.86], [-4.16, 7.36, 21.86], [-4.22, 5.85, 23.89], [-2.14, 10.28, 23.93], [-2.2, 8.68, 25.91], [-4.27, 7.29, 25.97], [-4.31, 5.69, 27.93], [-2.4, 10.34, 27.78], [-4.16, 11.35, 7.74], [2.08, 4.23, 7.08], [-6.24, 8.82, 9.3], [0.0, 1.47, 9.4], [-4.16, 11.75, 11.49], [2.08, 4.38, 11.43], [2.08, 2.94, 13.54], [0.0, 1.47, 13.54], [0.0, 0.0, 15.62], [2.08, 4.41, 15.62], [2.08, 2.94, 17.7], [0.0, 1.47, 17.7], [0.0, 0.0, 19.78], [2.08, 4.41, 19.78], [2.08, 2.94, 21.86], [0.0, 1.47, 21.86], [-0.03, 0.02, 24.0], [2.09, 4.35, 24.06], [2.06, 2.98, 26.3], [-0.03, 1.49, 26.14], [-0.25, 0.36, 28.46], [2.13, 4.33, 28.55], [-0.0, 5.47, 7.74], [-2.08, 4.23, 7.08], [-2.08, 2.93, 9.3], [0.0, 7.35, 9.4], [0.0, 5.87, 11.49], [-2.08, 4.38, 11.43], [-2.08, 2.94, 13.54], [-0.0, 7.36, 13.54], [0.0, 5.89, 15.62], [-2.08, 4.41, 15.62], [-2.08, 2.94, 17.7], [-0.0, 7.36, 17.7], [0.0, 5.89, 19.78], [-2.08, 4.41, 19.78], [-2.08, 2.94, 21.86], [-0.0, 7.36, 21.86], [0.05, 5.84, 23.87], [-2.08, 4.47, 23.9], [-2.02, 2.99, 25.94], [0.03, 7.48, 25.81], [0.22, 5.92, 27.73], [-1.99, 4.61, 27.91], [-2.15, 6.93, 40.92], [-2.12, 9.11, 39.88], [-0.11, 7.7, 39.87], [-2.16, 2.52, 39.12], [-1.11, 8.41, 37.9], [-5.28, 4.73, 36.96], [-3.19, 3.26, 36.96], [0.97, 6.94, 35.96], [-2.15, 6.94, 34.91], [-2.17, 9.15, 33.9], [-0.05, 7.66, 33.89], [-2.04, 2.45, 32.95], [-1.12, 8.39, 31.86], [-3.23, 7.69, 31.04], [-1.09, 6.17, 31.06], [0.83, 7.1, 29.98], [2.01, 3.99, 40.92], [2.05, 6.17, 39.88], [-4.27, 10.64, 39.87], [-6.32, 5.46, 39.12], [3.05, 5.47, 37.9], [-1.12, 1.79, 36.96], [-7.35, 6.2, 36.96], [-3.19, 9.88, 35.96], [2.01, 4.0, 34.91], [2.03, 6.18, 33.93], [-4.25, 10.63, 33.93], [-6.4, 5.53, 32.98], [3.04, 5.46, 31.79], [0.98, 4.74, 30.7], [-5.25, 9.24, 30.58], [-2.94, 9.79, 29.95], [-4.23, 3.99, 40.92], [-4.2, 6.17, 39.88], [-2.19, 4.76, 39.87], [-0.08, 5.46, 39.12], [-3.2, 5.47, 37.9], [-3.2, 7.68, 36.96], [-1.11, 6.2, 36.96], [-1.11, 3.99, 35.96], [-4.24, 4.0, 34.91], [-4.25, 6.21, 33.91], [-2.13, 4.73, 33.89], [0.06, 5.37, 32.9], [-3.18, 5.5, 31.85], [-5.25, 4.77, 31.13], [-3.2, 3.26, 31.12], [-1.25, 3.96, 30.0], [-0.07, 1.05, 40.92], [-0.03, 3.23, 39.88], [-6.36, 7.7, 39.87], [-4.24, 8.41, 39.12], [0.97, 2.52, 37.9], [0.96, 4.73, 36.96], [-5.27, 9.14, 36.96], [-5.28, 6.94, 35.96], [-0.07, 1.05, 34.91], [-0.06, 3.25, 33.94], [-6.33, 7.69, 33.9], [-4.36, 8.5, 32.89], [0.97, 2.52, 31.75], [-1.14, 1.72, 30.78], [-7.34, 6.17, 30.85], [-5.23, 6.95, 30.0]], "relaxed_positions_A": [[-4.16, 5.47, 7.74], [-2.08, 10.12, 7.08], [-2.08, 8.82, 9.3], [-4.16, 7.35, 9.4], [-4.16, 5.87, 11.49], [-2.08, 10.27, 11.43], [-2.08, 8.83, 13.54], [-4.16, 7.36, 13.54], [-4.16, 5.89, 15.62], [-2.08, 10.3, 15.62], [-2.08, 8.83, 17.7], [-4.16, 7.36, 17.7], [-4.16, 5.89, 19.78], [-2.08, 10.3, 19.78], [-2.08, 8.83, 21.86], [-4.16, 7.36, 21.86], [-4.22, 5.85, 23.89], [-2.13, 10.28, 23.93], [-2.17, 8.67, 25.93], [-4.25, 7.28, 25.98], [-4.33, 5.66, 27.93], [-2.42, 10.35, 27.77], [-4.16, 11.35, 7.74], [2.08, 4.23, 7.08], [-6.24, 8.82, 9.3], [0.0, 1.47, 9.4], [-4.16, 11.75, 11.49], [2.08, 4.38, 11.43], [2.08, 2.94, 13.54], [0.0, 1.47, 13.54], [0.0, 0.0, 15.62], [2.08, 4.41, 15.62], [2.08, 2.94, 17.7], [0.0, 1.47, 17.7], [0.0, 0.0, 19.78], [2.08, 4.41, 19.78], [2.08, 2.94, 21.86], [0.0, 1.47, 21.86], [-0.02, 0.04, 24.02], [2.11, 4.35, 24.07], [2.09, 2.99, 26.32], [-0.0, 1.5, 26.17], [-0.24, 0.41, 28.52], [2.14, 4.32, 28.6], [-0.0, 5.47, 7.74], [-2.08, 4.23, 7.08], [-2.08, 2.93, 9.3], [0.0, 7.35, 9.4], [0.0, 5.87, 11.49], [-2.08, 4.38, 11.43], [-2.08, 2.94, 13.54], [0.0, 7.36, 13.54], [0.0, 5.89, 15.62], [-2.08, 4.41, 15.62], [-2.08, 2.94, 17.7], [0.0, 7.36, 17.7], [0.0, 5.89, 19.78], [-2.08, 4.41, 19.78], [-2.08, 2.94, 21.86], [0.0, 7.36, 21.86], [0.06, 5.84, 23.87], [-2.08, 4.47, 23.9], [-2.0, 3.0, 25.95], [0.06, 7.47, 25.81], [0.22, 5.9, 27.72], [-2.0, 4.6, 27.94], [-2.14, 6.94, 40.99], [-2.1, 9.11, 39.95], [-0.09, 7.7, 39.95], [-2.14, 2.52, 39.19], [-1.1, 8.41, 37.97], [-5.27, 4.73, 37.04], [-3.17, 3.26, 37.04], [0.99, 6.94, 36.03], [-2.14, 6.94, 34.98], [-2.16, 9.14, 33.96], [-0.04, 7.66, 33.95], [-2.04, 2.45, 33.01], [-1.11, 8.38, 31.88], [-3.22, 7.68, 31.06], [-1.08, 6.17, 31.08], [0.85, 7.11, 30.0], [2.03, 3.99, 40.99], [2.06, 6.17, 39.95], [-4.26, 10.64, 39.95], [-6.3, 5.46, 39.19], [3.07, 5.47, 37.97], [-1.1, 1.79, 37.04], [-7.33, 6.2, 37.04], [-3.18, 9.88, 36.03], [2.03, 4.0, 34.98], [2.05, 6.18, 33.97], [-4.23, 10.63, 33.98], [-6.36, 5.51, 33.03], [3.05, 5.45, 31.84], [1.0, 4.72, 30.76], [-5.24, 9.22, 30.65], [-2.94, 9.8, 29.98], [-4.22, 3.99, 40.99], [-4.18, 6.17, 39.95], [-2.17, 4.76, 39.95], [-0.06, 5.46, 39.19], [-3.18, 5.47, 37.97], [-3.18, 7.68, 37.04], [-1.09, 6.2, 37.04], [-1.1, 4.0, 36.03], [-4.22, 4.0, 34.98], [-4.21, 6.23, 33.97], [-2.11, 4.73, 33.95], [0.05, 5.39, 32.95], [-3.17, 5.5, 31.89], [-5.23, 4.77, 31.14], [-3.2, 3.26, 31.17], [-1.23, 3.94, 30.03], [-0.05, 1.05, 40.99], [-0.02, 3.23, 39.95], [-6.34, 7.7, 39.95], [-4.22, 8.41, 39.19], [0.98, 2.53, 37.97], [0.98, 4.73, 37.04], [-5.25, 9.14, 37.04], [-5.26, 6.94, 36.03], [-0.06, 1.05, 34.98], [-0.04, 3.25, 33.99], [-6.32, 7.7, 33.94], [-4.33, 8.49, 32.94], [1.0, 2.51, 31.8], [-1.13, 1.71, 30.84], [-7.33, 6.17, 30.91], [-5.25, 6.94, 30.01]], "largest_force_eV_per_A": 0.067}, "run_times": ["structure search with the learned potential PET-MAD and D3 (130 atoms): 202 s on 16 vCPUs (AMD EPYC).", "r²SCAN+rVV10 potentials and edges of a bulk crystal in our DFT code (2 atoms): 13 s on 16 vCPUs (Intel Xeon).", "HSE06 band edges of a bulk crystal in our DFT code (2 atoms): 19 s on 16 vCPUs (Intel Xeon).", "r²SCAN+rVV10 relaxation of a slab in our DFT code, 3 runs (64 to 130 atoms): 55 to 545 s each on 16 vCPUs (Intel Xeon).", "r²SCAN+rVV10 single point of a slab in our DFT code (130 atoms): 348 s on 60 vCPUs (Intel Xeon).", "r²SCAN+rVV10 single point of a slab in our DFT code, 2 runs (64 to 66 atoms): 93 to 172 s each on 16 vCPUs (Intel Xeon)."]}